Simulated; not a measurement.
{"material": "P2₁3 CoSi(110) on I-42d CuAlTe₂(110)", "family": "metals on semiconductors and insulators", "design": {"substrate": "CuAlTe2", "film": "CoSi", "fit": 1}, "method": "One abrupt interface between two stoichiometric slabs in vacuum, at 0 K, with the film strained to the substrate. Indices are on the axes of each space group's standard setting. Each crystal was relaxed beforehand in r²SCAN+rVV10 in VASP. The learned potential PET-MAD ranked its faces and endings, and with D3 chose the arrangement, and but for magnetic metals and some other magnets set the film's thinning and inner displacements and each slab's far face, which DFT holds as they are. r²SCAN+rVV10 in our DFT code (PAW, 480 eV, dipole correction) relaxed up to 6 Å on each side of the interface, and the same atoms of each slab alone, for up to three pairs of endings. The values are those of the pair with the highest work of separation less the cost of its two cuts, which is the potential's less what the bare slabs gain in DFT. Band edges are those of the unstrained bulk crystals in HSE06, plus any spin–orbit shift from r²SCAN in VASP, lined up by the atoms' potentials in each slab's middle, and followed to the interface along any field there.", "check_against_measurements": {"summary": "The barriers were compared with published measurements on 249 pairs, whatever face was measured and with a pair's two barriers related by its measured gap, and were 0.45 eV off for electrons and 0.53 for holes (root mean square), with the largest misses on wide gaps. Their differences between two substrates under one metal beat predicting none, though for electrons only narrowly without the gaps of over 5 eV, but those between two metals on one substrate didn't: they were 0.44 eV off against 0.38, though 70% of those measured at 0.2 eV or more had the right sign. The works were compared with those of 62 pairs, mostly from liquid drops on ceramics or glass and then raised by 28% (the median by which the solid metals' calculated surface energies exceed their liquids' measured surface tensions), and were 0.76 J/m² too high on average, most of all on nitrides, SiC and diamond, and their differences were worse than predicting none (1.04 against 0.54 J/m²). The dipole is unchecked. Where two metals' barriers were calculated to differ by 0.65 eV or more, the measured difference was typically a third of that, so a ranking of metals is the calculation's, and may not hold in real contacts. The 25 electron barriers that were calculated at 0.6 eV or less, with 1.5 eV or more for holes, were 0.5 eV too low on average. About a fifth of the library was added after this comparison: most of its magnets, ordered alloys and semimetals, every crystal of over 24 atoms, and those with Pr, Nd or a noble gas. Eleven electron barriers with those metals, seven of them Cr's, were then 0.77 eV off, or 0.43 without Cr on BN, which was 2.2 eV too low. Three more were stopped unfinished.", "properties": {"electron barrier": {"bar": "missed, with an error in a change of substrate of 0.63 eV, against a bar of 0.40 and 1.31 for predicting no change", "least_change_taken_as_resolved": "0.65 eV"}, "hole barrier": {"bar": "missed, with an error in a change of substrate of 0.80 eV, against a bar of 0.40 and 1.71 for predicting no change", "least_change_taken_as_resolved": "0.8 eV"}}, "failed": {"a barrier's change between two metals on one substrate": "an error of 0.44 eV, against a bar of 0.40 and 0.38 for predicting no change", "work of separation": "an error in a change of 1.04 J/m², against a bar of 0.45 and 0.54 for predicting no change"}}, "known_limit": "Against measurements of liquid metals on crystals with a gap, this method's works of separation did worse than predicting no change. They are those of ideal, clean faces, and can be many times the measured ones, above all on diamond, SiC and nitrides. Our DFT code often warns that a k-mesh, which is shifted off Γ, lacks the crystal's symmetry. For 107 bulk crystals with that warning, the HSE06 gaps were within 0.1 eV of VASP's. Its effect on the slabs is untested.", "warnings": ["Nothing tests how far the two crystals would react in time, or whether this interface could be grown. Other faces, endings or oxygen contents can give very different values."], "substrate": {"formula": "CuAlTe2", "space_group": "I-42d", "lattice_lengths_A": [6.017, 6.017, 11.96], "face": "(110)", "cells_in_the_ending": 1, "outer_planes_before_relaxing": "CuAlTe₂, CuAlTe₂ at 2.2 Å", "on_the_relaxed_bare_face": "each element's outermost atom lies at a depth of 0.0 Å for Te, 1.0 Å for Cu and 1.2 Å for Al", "hse06_gap_eV": 2.11, "r2scan_rvv10_gap_without_spin_orbit_coupling_eV": 1.69, "spin_orbit_coupling_included": true, "bare_ionisation_energy_eV": 5.33, "bare_electron_affinity_eV": 3.22}, "film": {"formula": "CoSi", "space_group": "P2_13", "lattice_lengths_A": [4.376, 4.376, 4.376], "face": "(110)", "cells_in_the_ending": 1, "outer_planes_before_relaxing": "Si, CoSi at 0.6 Å, Co₂ at 1.4 Å, CoSi at 2.1 Å", "on_the_relaxed_bare_face": "each element's outermost atom lies at a depth of 0.0 Å for Si and 0.6 Å for Co", "note": "The lattice lengths are the unstrained crystal's, and the bare levels the strained film's.", "bare_work_function_eV": 5.01}, "fit": "2 cells of CoSi(110) on 1 of CuAlTe₂(110), with [1-1-1] along [1-11], in 50.9 Å² and 100 atoms; the film is strained by −2.8% and −3.4% in the plane and +2.7% along its normal", "values": {"electron_barrier_eV": 1.45, "hole_barrier_eV": 0.66, "work_of_separation_J_per_m2": 1.15, "shortest_distance_across_A": 2.37, "interface_dipole_eV": 0.34}, "standard_errors": {}, "definitions": {"electron_barrier_eV": "The substrate's conduction edge less the Fermi level.", "hole_barrier_eV": "The Fermi level less the substrate's valence edge.", "work_of_separation_J_per_m2": "The energy to part the interface into two relaxed slabs, with the film still strained.", "shortest_distance_across_A": "The shortest distance between an atom of the substrate and one of the film.", "interface_dipole_eV": "How far joining raises the film's levels against the substrate's, from where a common vacuum level puts them."}, "search": ["the learned potential PET-MAD, with D3's dispersion, relaxed 32 placings, and has a work of separation of 1.36 J/m² for this one", "CuAlTe₂ ends, before relaxing and in one cell of its face, in CuAlTe₂, CuAlTe₂ at 2.2 Å", "CoSi ends, before relaxing and in one cell of its face, in Si, CoSi at 0.6 Å, Co₂ at 1.4 Å, CoSi at 2.1 Å", "CoSi is chiral, and the search may have laid it in either hand"], "other_endings": [], "bonding": "shortest distance across 2.37 Å (Co–Al, the film's atom first); contacts within 1.17 times their covalent radii and 0.7 Å of both atoms' shortest: Co–Al 3.9 per nm² at 2.37–2.66 Å, Si–Cu 3.9 per nm² at 2.38–2.81 Å, Co–Cu 3.9 per nm² at 2.54–2.66 Å, Si–Al 2.0 per nm² at 2.59 Å, Si–Te 3.9 per nm² at 2.64–2.66 Å, Co–Te 3.9 per nm² at 2.86–2.88 Å", "structure": {"cell_A": [[7.339, 0.0, 0.0], [-2.406, 6.934, 0.0], [0.0, 0.0, 44.8]], "symbols": "Te Cu Al Te Te Cu Al Te Te Cu Al Te Te Cu Al Te Te Cu Al Te Te Cu Al Te Te Cu Al Te Te Cu Al Te Te Cu Al Te Si Co Si Co Co Co Si Si Si Co Si Co Co Co Si Si Si Co Si Co Co Co Si Si Si Co Si Co Co Co Si Si Si Co Si Co Co Co Si Si Si Co Si Co Co Co Si Si Si Co Si Co Co Co Si Si Si Co Si Co Co Co Si Si", "substrate_atoms": 36, "positions_from_the_learned_potential_A": [[2.34, 6.09, 7.33], [6.93, 0.31, 8.03], [1.87, 3.65, 8.12], [-0.09, 2.57, 6.99], [-1.19, 6.0, 9.5], [-0.84, 3.4, 9.28], [3.65, 0.07, 9.49], [3.84, 2.68, 9.52], [0.06, 2.6, 11.58], [2.49, 3.47, 11.56], [4.92, 6.9, 11.62], [2.44, 6.05, 11.65], [3.66, 2.57, 13.7], [1.26, 6.93, 13.74], [-1.2, 3.47, 13.74], [-1.17, 6.1, 13.78], [2.5, 6.1, 15.83], [-2.41, 6.93, 15.87], [2.47, 3.47, 15.87], [-0.01, 2.57, 15.91], [-1.21, 6.04, 17.96], [-1.2, 3.47, 18.0], [1.26, 6.93, 18.0], [3.71, 2.63, 18.03], [0.06, 2.62, 20.06], [2.49, 3.45, 20.15], [-2.39, 6.93, 20.13], [2.47, 6.03, 20.14], [3.64, 2.59, 22.25], [3.62, 0.04, 22.18], [6.07, 3.45, 22.18], [-1.18, 6.08, 22.32], [2.55, 6.0, 24.11], [-2.3, 6.74, 24.74], [2.84, 3.45, 24.75], [0.23, 2.45, 24.12], [2.63, 3.87, 37.81], [0.95, 2.44, 37.22], [6.07, 2.49, 37.29], [4.49, 1.05, 36.57], [4.42, 3.68, 36.37], [6.88, 0.85, 35.65], [2.75, 2.2, 35.83], [0.29, 2.97, 35.11], [5.15, 2.13, 34.74], [5.87, 4.18, 34.11], [3.66, 4.18, 34.16], [2.0, 2.8, 33.47], [-0.47, 1.94, 33.21], [4.43, 2.59, 32.57], [5.16, 0.49, 32.55], [5.18, 4.71, 31.98], [2.73, 3.84, 31.58], [0.97, 2.44, 30.98], [6.09, 2.45, 31.01], [4.44, 1.07, 30.34], [4.43, 3.68, 30.09], [6.88, 0.87, 29.44], [2.72, 2.24, 29.41], [0.29, 2.96, 28.79], [5.18, 2.12, 28.45], [5.86, 4.17, 27.9], [3.62, 4.21, 27.79], [1.99, 2.8, 27.19], [-0.48, 1.99, 26.85], [4.38, 2.57, 26.33], [5.23, 0.53, 26.26], [5.2, 4.62, 25.77], [0.16, 0.4, 37.81], [3.41, 5.9, 37.22], [1.2, 5.95, 37.29], [-0.38, 4.52, 36.57], [1.95, 0.21, 36.37], [2.01, 4.32, 35.65], [5.22, 5.67, 35.83], [2.75, 6.44, 35.11], [0.28, 5.6, 34.74], [3.4, 0.72, 34.11], [1.2, 0.71, 34.16], [4.47, 6.27, 33.47], [2.0, 5.41, 33.21], [-0.44, 6.06, 32.57], [0.29, 3.96, 32.55], [2.71, 1.24, 31.98], [0.26, 0.38, 31.58], [3.43, 5.91, 30.98], [1.21, 5.91, 31.0], [-0.44, 4.54, 30.34], [1.97, 0.22, 30.08], [2.0, 4.33, 29.43], [5.19, 5.7, 29.41], [2.75, 6.43, 28.8], [0.3, 5.59, 28.44], [3.41, 0.72, 27.9], [1.15, 0.74, 27.79], [4.45, 6.26, 27.23], [1.97, 5.46, 26.82], [-0.49, 6.03, 26.38], [0.31, 4.0, 26.26], [2.73, 1.07, 25.78]], "relaxed_positions_A": [[2.34, 6.09, 7.33], [6.93, 0.31, 8.03], [1.87, 3.65, 8.12], [-0.09, 2.57, 6.99], [-1.19, 6.0, 9.5], [-0.84, 3.4, 9.28], [3.65, 0.07, 9.49], [3.84, 2.68, 9.52], [0.06, 2.6, 11.58], [2.49, 3.47, 11.56], [4.92, 6.9, 11.62], [2.44, 6.05, 11.65], [3.66, 2.57, 13.7], [1.26, 6.93, 13.74], [-1.2, 3.47, 13.74], [-1.17, 6.1, 13.78], [2.5, 6.1, 15.83], [-2.41, 6.93, 15.87], [2.47, 3.47, 15.87], [-0.01, 2.57, 15.91], [-1.21, 6.04, 17.96], [-1.2, 3.47, 18.0], [1.26, 6.93, 18.0], [3.71, 2.63, 18.03], [0.05, 2.61, 20.05], [2.49, 3.44, 20.14], [-2.39, 6.92, 20.13], [2.48, 6.01, 20.13], [3.62, 2.59, 22.26], [3.64, 0.05, 22.14], [6.06, 3.44, 22.14], [-1.14, 6.06, 22.29], [2.61, 6.01, 24.07], [-2.26, 6.79, 24.73], [2.84, 3.47, 24.77], [0.24, 2.44, 24.1], [2.62, 3.87, 37.89], [0.94, 2.44, 37.29], [6.06, 2.49, 37.37], [4.48, 1.05, 36.65], [4.41, 3.68, 36.45], [6.87, 0.85, 35.72], [2.74, 2.2, 35.9], [0.28, 2.97, 35.18], [5.14, 2.13, 34.82], [5.86, 4.19, 34.19], [3.65, 4.18, 34.23], [1.99, 2.81, 33.54], [-0.48, 1.94, 33.28], [4.43, 2.59, 32.65], [5.15, 0.49, 32.62], [5.17, 4.71, 32.05], [2.72, 3.84, 31.66], [0.96, 2.45, 31.03], [6.08, 2.45, 31.06], [4.43, 1.07, 30.39], [4.42, 3.69, 30.13], [6.87, 0.87, 29.49], [2.72, 2.24, 29.46], [0.27, 2.97, 28.84], [5.17, 2.12, 28.49], [5.85, 4.18, 27.91], [3.58, 4.22, 27.82], [1.97, 2.8, 27.2], [-0.49, 2.04, 26.86], [4.37, 2.59, 26.35], [5.23, 0.55, 26.25], [5.18, 4.65, 25.79], [0.15, 0.4, 37.89], [3.41, 5.9, 37.29], [1.19, 5.95, 37.37], [-0.39, 4.52, 36.65], [1.94, 0.21, 36.45], [2.0, 4.32, 35.72], [5.21, 5.67, 35.9], [2.74, 6.44, 35.18], [0.27, 5.6, 34.82], [3.4, 0.72, 34.19], [1.19, 0.71, 34.23], [4.46, 6.27, 33.54], [1.99, 5.41, 33.28], [-0.45, 6.06, 32.65], [0.28, 3.96, 32.62], [2.7, 1.24, 32.05], [0.25, 0.38, 31.66], [3.42, 5.91, 31.03], [1.2, 5.92, 31.06], [-0.44, 4.54, 30.4], [1.96, 0.23, 30.13], [1.99, 4.33, 29.47], [5.18, 5.7, 29.46], [2.74, 6.43, 28.84], [0.29, 5.59, 28.48], [3.4, 0.72, 27.91], [1.12, 0.75, 27.83], [4.43, 6.27, 27.26], [1.96, 5.5, 26.81], [-0.49, 6.04, 26.4], [0.31, 4.01, 26.24], [2.72, 1.09, 25.8]], "largest_force_eV_per_A": 0.013}, "run_times": ["structure search with the learned potential PET-MAD and D3 (100 atoms): 244 s on 16 vCPUs (AMD EPYC).", "r²SCAN+rVV10 potentials and edges of a bulk crystal in our DFT code (8 atoms): 8 s on 16 vCPUs (AMD EPYC).", "HSE06 band edges of a bulk crystal in our DFT code (8 atoms): 17 s on 16 vCPUs (AMD EPYC).", "r²SCAN+rVV10 relaxation of a slab in our DFT code, 3 runs (36 to 100 atoms): 35 to 180 s each on 16 vCPUs (AMD EPYC).", "r²SCAN+rVV10 single point of a slab in our DFT code, 3 runs (36 to 100 atoms): 58 to 776 s each on 16 vCPUs (AMD EPYC, Intel Xeon)."]}